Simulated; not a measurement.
{"subject": "Diffusion of N as an interstitial along the coincidence interface of Al-terminated θ-CuAl2(001) with TiN(001)", "series": ["Interstitials diffusing along the coincidence interface of Al-terminated θ-CuAl2(001) with TiN(001), in which the moving element changes", "Diffusion of N as an interstitial along interfaces of CuAl2 (θ phase), in which the liner or cap changes"], "method": "Plane-wave PAW r²SCAN, at a cutoff of 510 eV, with no spin–orbit coupling, zero-point energy, tunnelling or entropy. The periodic cell has 136 sites and one defect, 8.5 Å from its images. Its size is fixed, as are the atoms at its second interface, 15.1 Å away through the CuAl2 and 8.5 Å on the other side. The perfect crystal's cell has 96 sites, and meshes that are about as dense. A learned potential proposed the defect's forms and the hops between them, some of several atoms at once, from 4.5 Å into the CuAl2, where heights are negative, to 1.0 Å beyond the interface. The guest wasn't tried on the sites of the TiN or inside that, where it may lie lower. An optimiser of ours then relaxed on r²SCAN's forces the forms that might be lowest, and the forms and saddles of the lowest routes, aiming at 0.03 eV/Å, on 5 k-points and with a Gaussian smearing of 0.25 eV. Those runs had no spin. Hops in which atoms pass from site to site in a ring round the cell, or that take an antisite about half its width from the rest of the defect, were left out. Each relaxed hop was traced from end to end, in steps that move no atom by more than about 1 Å, so a short one may have no points but its ends and its top. No frequencies were calculated. Each energy is a single point on 35 k-points, with a search for lower electronic states, extrapolated from a smearing of 0.15 eV. There the program solves a few k-points and interpolates to the rest, and the search's trials take a coarser mesh. The other methods are such single points on r²SCAN's deciding structures, on 35 k-points, scaled to their own volume of CuAl2: PBEsol (480 eV, lengths × 1.0011) and RPBE (480 eV, lengths × 1.0199). Lengths, charges and moments are r²SCAN's. A route is a chain of hops that carries N on without end, at least partly along the named direction, and its migration barrier is its highest point over that defect's lowest form. Each migration barrier counts from the lowest state in its own cell, so where the interface binds the mover it can have a higher one than the crystal and still carry more.", "known_errors": "In random cases without a gap, a second search, twice as hard and on another potential, changed the easiest direction's value by 0.03 eV on average (2% of the mean value), and by over 0.1 eV in 4 of 32, and the other direction's by 0.02 eV on average (1% of the mean value), and by over 0.1 eV in 3 of 32. In tests, mostly of metals' grain boundaries, a new search in a cell of about twice the area changed the easiest direction's value by 0.15 eV on average (8% of the mean value), and by over 0.1 eV in 7 of 12, and the other direction's by 0.13 eV on average (6% of the mean value), and by over 0.1 eV in 3 of 11. One ordered boundary or interface at 0 K isn't a real one, which is more disordered and has many routes.", "lab_check": "This sort missed its lab check, of activation energies along wires' interfaces. Differences between liners or caps were off by 0.39 eV, or 128% of their measured size. Real liners and caps are often amorphous, and ours are crystals.", "clean_interface": {"method": "r²SCAN", "surface_cells_of_wire_and_partner": [1, 4], "angle_between_their_shortest_lattice_vectors_deg": 0.0, "wire_strain_percent": 0, "partner_principal_strains_percent": [0.3, 0.3], "wire_thickness_A": 15.1, "partner_thickness_A": 8.5, "wire_atoms_in_a_full_layer": 12, "wire_atoms_added_at_the_interface": 0, "wires_outer_layers": [{"atoms": 8, "spacing_from_the_partners_first_layer_A": 2.02}, {"atoms": 4, "spacing_from_the_partners_first_layer_A": 3.23}], "pairs_across_the_interface": {"Al-N": {"shortest_A": 1.96, "within_2.3_A": {"pairs_per_nm2": 11.1, "mean_A": 1.96}}, "Al-Ti": {"shortest_A": 2.92, "within_3.37_A": {"pairs_per_nm2": 44.4, "mean_A": 2.97}}, "Cu-N": {"shortest_A": 3.82}, "Cu-Ti": {"shortest_A": 3.28, "within_3.5_A": {"pairs_per_nm2": 5.6, "mean_A": 3.28}}}, "work_of_separation_J_m2": 1.68, "work_of_adhesion_against_a_perfect_face_J_m2": 1.68, "work_of_parting_one_layer_within_the_wire_J_m2": 2.53, "found_by": "learned potentials' searches over translations and the number of the wire's formula units, with the lowest forms relaxed in r²SCAN. The orientation and termination were chosen, and the interface was kept sharp."}, "in_the_perfect_crystal": [{"defect": "N as an interstitial", "searched": {"PET-MAD": {"starts": 27, "forms": 2, "paths": 62}, "r²SCAN": {"forms": 1, "paths": 1, "further_tops_looked_at": 2}}, "forms": [{"form": "A", "N": {"neighbours_A": {"Al": [1.89, 1.89, 1.89, 1.89]}, "next_atom_beyond_those_A": 3.09, "Voronoi_volume_A3": 10.2}, "over_the_lowest_form_eV": {"r²SCAN": 0.0}}], "main_hops": [{"hop": 1, "between_forms": ["A", "A"], "atoms_that_move_A": [["N", 2.4]], "N_at_the_top": {"neighbours_A": {"Al": [1.88, 1.88, 1.92]}, "next_atom_beyond_those_A": 2.34, "Voronoi_volume_A3": 9.9, "Bader_charge_e": -2.47}, "top_over_its_two_ends_eV": {"r²SCAN": [1.77, 1.77]}, "top_over_the_lowest_form_eV": {"r²SCAN": 1.77}}], "lowest_route_in_any_direction": {"hops_in_a_repeat": 2, "repeat_A": 4.8, "highest_hop": 1, "migration_barrier_eV": {"r²SCAN": 1.77, "PBEsol": 1.55, "RPBE": 1.49}}}], "at_the_interface": [{"defect": "N as an interstitial", "searched": {"PET-MAD": {"starts": 59, "forms": 7, "paths": 55}, "r²SCAN": {"forms": 4, "paths": 4}}, "forms": [{"form": "A", "N": {"height_A": -0.89, "neighbours_A": {"Al": [1.95, 1.95, 1.99, 1.99], "Ti": [2.0]}, "next_atom_beyond_those_A": 2.79, "Voronoi_volume_A3": 9.5, "Bader_charge_e": -2.42}, "over_the_lowest_form_eV": {"r²SCAN": 0.0}}, {"form": "B", "N": {"height_A": -0.88, "neighbours_A": {"Cu": [1.91], "Al": [2.03, 2.03, 2.04, 2.04], "Ti": [2.03]}, "next_atom_beyond_those_A": 2.81, "Voronoi_volume_A3": 8.2, "Bader_charge_e": -2.53}, "over_the_lowest_form_eV": {"r²SCAN": 1.53}}], "main_hops": [{"hop": 1, "between_forms": ["A", "B"], "atoms_that_move_A": [["N", 3.0]], "N_at_the_top": {"height_A": -0.91, "neighbours_A": {"Al": [1.79, 1.8], "Cu": [1.96], "Ti": [2.09]}, "next_atom_beyond_those_A": 2.55, "Voronoi_volume_A3": 10.5}, "top_over_its_two_ends_eV": {"r²SCAN": [1.88, 0.35]}, "top_over_the_lowest_form_eV": {"r²SCAN": 1.88}}], "lowest_route_along_[010]": {"hops_in_a_repeat": 2, "repeat_A": {"[010]": 6.0, "[-100]": 0.0}, "highest_hop": 1, "migration_barrier_eV": {"r²SCAN": 1.88, "PBEsol": 1.81, "RPBE": 1.63}}, "lowest_route_along_[-100]": {"hops_in_a_repeat": 2, "repeat_A": {"[010]": 0.0, "[-100]": 6.0}, "highest_hop": 1, "migration_barrier_eV": {"r²SCAN": 1.88, "PBEsol": 1.81, "RPBE": 1.63}}}], "result": {"in the perfect crystal": {"migration_barrier_eV": {"r²SCAN": 1.77, "PBEsol": 1.55, "RPBE": 1.49}}, "along [010]": {"migration_barrier_eV": {"r²SCAN": 1.88, "PBEsol": 1.81, "RPBE": 1.63}}, "along [-100]": {"migration_barrier_eV": {"r²SCAN": 1.88, "PBEsol": 1.81, "RPBE": 1.63}}, "segregation_energy_eV_negative_if_bound": {"r²SCAN": 0.03, "PBEsol": -0.08, "RPBE": 0.01}, "easiest_top_over_the_lowest_state_in_the_perfect_crystal_eV": {"r²SCAN": 1.91, "PBEsol": 1.73, "RPBE": 1.64}, "easiest_direction_less_the_perfect_crystal_eV": {"r²SCAN": 0.11, "PBEsol": 0.25, "RPBE": 0.14}, "agreement": "The methods agree on the sign. In r²SCAN, PBEsol and RPBE the migration barrier is higher along the interface. They span 0.14 eV, or 56% of the largest.", "with_the_segregation_energy_counted": {"about": "That difference plus the segregation energy is the change in the activation energy of the flux that this defect carries, while it's dilute and in equilibrium with the perfect crystal. A strongly bound one soon fills its sites, and then gains less. Another defect may carry more.", "easiest_direction_less_the_perfect_crystal_eV": {"r²SCAN": 0.13, "PBEsol": 0.18, "RPBE": 0.15}, "agreement": "The methods agree on the sign. In r²SCAN, PBEsol and RPBE that flux has a higher activation energy along the interface. They span 0.05 eV, or 28% of the largest."}, "log10_rates": {"about": "The common logarithm of (kT/h) exp(−E/kT), per second, with that migration barrier as E. The prefactor is assumed, and entropies and correlation are left out, so it may be off by a few powers of ten. It's for a defect that is already there.", "at_100_C": {"easiest direction": {"r²SCAN": -12.5, "PBEsol": -11.6, "RPBE": -9.1, "spread": 3.4}, "perfect crystal": {"r²SCAN": -11.0, "PBEsol": -8.0, "RPBE": -7.2, "spread": 3.8}}, "at_400_C": {"easiest direction": {"r²SCAN": -0.9, "PBEsol": -0.4, "RPBE": 0.9, "spread": 1.8}, "perfect crystal": {"r²SCAN": -0.1, "PBEsol": 1.5, "RPBE": 2.0, "spread": 2.1}}}}, "structures": {"of": "N as an interstitial, at the interface, relaxed in r²SCAN", "cell_A": [[6.0007, 6.0007, 0.0], [-6.0007, 6.0007, 0.0], [0.0, 0.0, 23.5933]], "interface_at_z_A": 11.8, "symbols": "Cu Cu Al Al Al Al Ti N Ti N Ti N Ti N Cu Cu Al Al Al Al Ti N Ti N Ti N Ti N Cu Cu Al Al Al Al Cu Cu Al Al Al Al Cu Cu Al Al Al Al Cu Cu Al Al Al Al Cu Cu Al Al Al Al Ti N Ti N Ti N Ti N Ti N Ti N Ti N Ti N Ti N Ti N Ti N Ti N Cu Cu Al Al Al Al Cu Cu Al Al Al Al Cu Cu Al Al Al Al Cu Cu Al Al Al Al Cu Cu Al Al Al Al Ti N Ti N Ti N Ti N Ti N Ti N Ti N Ti N Ti N Ti N Ti N Ti N N", "lowest_form_A": [[0.0, 0.0, 21.01], [3.0, 3.0, 21.01], [1.0, 2.01, 22.21], [5.01, 4.0, 22.21], [4.0, 1.0, 22.21], [2.01, 5.01, 22.21], [4.49, 1.49, 19.11], [3.0, 0.0, 19.08], [4.51, 4.49, 19.11], [3.0, 3.0, 19.1], [1.51, 4.51, 19.11], [0.0, 3.0, 19.08], [1.49, 1.51, 19.11], [0.0, 0.0, 19.1], [0.0, 6.0, 21.01], [3.0, 9.0, 21.01], [1.0, 8.01, 22.21], [5.01, 10.0, 22.21], [4.0, 7.0, 22.21], [2.01, 11.01, 22.21], [4.49, 7.49, 19.11], [3.0, 6.0, 19.08], [4.51, 10.49, 19.11], [3.0, 9.0, 19.1], [1.51, 10.51, 19.11], [0.0, 9.0, 19.08], [1.49, 7.51, 19.11], [0.0, 6.0, 19.1], [3.0, 3.0, 23.41], [0.0, 0.0, 23.41], [3.96, 5.05, 1.01], [2.04, 0.96, 1.01], [0.95, 3.96, 1.01], [5.05, 2.04, 1.01], [0.0, 0.0, 2.21], [3.0, 3.0, 2.21], [0.96, 2.04, 3.4], [5.04, 3.96, 3.4], [3.96, 0.96, 3.4], [2.03, 5.03, 3.4], [3.0, 3.0, 4.61], [-0.0, 0.0, 4.61], [3.96, 5.04, 5.8], [2.04, 0.96, 5.81], [0.95, 3.96, 5.82], [5.05, 2.05, 5.79], [-0.02, 0.0, 7.03], [3.0, 3.01, 7.03], [0.95, 2.04, 8.17], [5.05, 3.95, 8.14], [3.96, 0.95, 8.08], [2.05, 5.05, 8.16], [3.0, 3.01, 9.54], [-0.02, -0.01, 9.54], [4.41, 4.58, 10.75], [1.62, 1.37, 10.75], [1.39, 4.4, 10.76], [4.4, 1.4, 10.76], [3.0, -0.0, 12.91], [1.49, 4.5, 12.73], [3.0, 3.0, 12.85], [1.5, 1.5, 12.73], [-0.01, 3.0, 12.86], [4.5, 1.5, 12.74], [-0.0, -0.0, 12.85], [4.5, 4.5, 12.72], [1.49, 4.5, 14.87], [-0.0, 3.0, 14.9], [1.49, 1.51, 14.89], [-0.0, 0.0, 14.9], [4.5, 1.5, 14.9], [3.0, 0.0, 14.94], [4.49, 4.5, 14.86], [3.0, 3.0, 14.9], [-0.0, 3.0, 17.0], [4.5, 1.5, 17.05], [-0.0, -0.0, 17.01], [4.5, 4.5, 17.04], [3.0, 0.0, 17.0], [1.5, 4.5, 17.04], [3.0, 3.0, 17.01], [1.5, 1.5, 17.05], [3.0, 9.0, 23.41], [0.0, 6.0, 23.41], [3.96, 11.04, 1.01], [2.04, 6.96, 1.01], [0.96, 9.96, 1.01], [5.05, 8.04, 1.01], [0.0, 6.0, 2.21], [3.0, 9.0, 2.21], [0.96, 8.04, 3.4], [5.04, 9.97, 3.4], [3.96, 6.96, 3.4], [2.04, 11.04, 3.4], [3.0, 9.0, 4.61], [-0.0, 6.0, 4.61], [3.96, 11.04, 5.81], [2.04, 6.95, 5.8], [0.95, 9.95, 5.79], [5.05, 8.05, 5.82], [0.01, 6.0, 7.03], [3.0, 8.98, 7.03], [0.94, 8.05, 8.13], [5.05, 9.95, 8.17], [3.94, 6.94, 8.15], [2.03, 11.04, 8.09], [2.98, 8.98, 9.53], [0.01, 6.01, 9.53], [4.37, 10.62, 10.75], [1.54, 7.45, 10.76], [1.59, 10.59, 10.76], [4.58, 7.59, 10.76], [2.99, 6.0, 12.84], [1.49, 10.5, 12.74], [2.99, 9.0, 12.85], [1.49, 7.5, 12.72], [-0.01, 9.0, 12.86], [4.5, 7.5, 12.73], [-0.01, 6.0, 12.85], [4.49, 10.5, 12.73], [1.49, 10.5, 14.9], [-0.0, 9.0, 14.88], [1.5, 7.5, 14.86], [-0.0, 6.0, 14.9], [4.5, 7.5, 14.87], [3.0, 6.0, 14.88], [4.5, 10.49, 14.9], [3.0, 9.0, 14.9], [0.0, 9.0, 17.0], [4.5, 7.5, 17.04], [0.0, 6.0, 17.01], [4.5, 10.5, 17.05], [3.0, 6.0, 17.0], [1.5, 10.5, 17.04], [3.0, 9.0, 17.01], [1.5, 7.5, 17.04], [3.0, -0.0, 10.91]], "top_of_the_easiest_route_A": [[0.0, 0.0, 21.01], [3.0, 3.0, 21.01], [1.0, 2.01, 22.21], [5.01, 4.0, 22.21], [4.0, 1.0, 22.21], [2.01, 5.01, 22.21], [4.49, 1.49, 19.11], [3.0, 0.0, 19.08], [4.51, 4.49, 19.11], [3.0, 3.0, 19.1], [1.51, 4.51, 19.11], [0.0, 3.0, 19.08], [1.49, 1.51, 19.11], [0.0, 0.0, 19.1], [0.0, 6.0, 21.01], [3.0, 9.0, 21.01], [1.0, 8.01, 22.21], [5.01, 10.0, 22.21], [4.0, 7.0, 22.21], [2.01, 11.01, 22.21], [4.49, 7.49, 19.11], [3.0, 6.0, 19.08], [4.51, 10.49, 19.11], [3.0, 9.0, 19.1], [1.51, 10.51, 19.11], [0.0, 9.0, 19.08], [1.49, 7.51, 19.11], [0.0, 6.0, 19.1], [2.99, 3.0, 23.41], [-0.0, 0.0, 23.41], [3.94, 5.04, 0.99], [2.04, 0.96, 1.0], [0.94, 3.96, 1.01], [5.03, 2.04, 1.01], [-0.02, -0.0, 2.2], [2.98, 3.01, 2.21], [0.94, 2.03, 3.38], [5.0, 3.96, 3.38], [3.93, 0.96, 3.4], [2.01, 5.03, 3.42], [2.97, 2.99, 4.61], [-0.04, -0.0, 4.58], [3.9, 5.03, 5.78], [2.01, 0.96, 5.77], [0.92, 3.96, 5.82], [4.99, 2.04, 5.83], [-0.04, -0.01, 6.95], [2.97, 3.01, 7.04], [0.89, 2.08, 8.06], [5.02, 3.92, 8.14], [3.85, 0.93, 8.2], [1.98, 5.03, 8.15], [2.92, 2.96, 9.54], [-0.28, 0.06, 9.32], [4.29, 4.6, 10.73], [1.32, 1.71, 10.8], [1.45, 4.5, 10.81], [4.68, 1.72, 10.72], [2.96, -0.01, 12.86], [1.49, 4.52, 12.77], [3.02, 2.99, 12.86], [1.52, 1.56, 12.82], [-0.03, 3.0, 12.86], [4.48, 1.5, 12.69], [0.07, -0.01, 12.8], [4.52, 4.51, 12.71], [1.5, 4.51, 14.87], [0.0, 3.0, 14.92], [1.49, 1.53, 14.91], [0.01, -0.0, 14.9], [4.51, 1.51, 14.86], [3.0, 0.0, 14.87], [4.5, 4.51, 14.87], [3.0, 3.01, 14.9], [0.0, 3.0, 17.01], [4.5, 1.5, 17.04], [0.01, -0.0, 17.01], [4.5, 4.5, 17.04], [3.0, 0.0, 17.0], [1.5, 4.5, 17.04], [3.01, 3.0, 17.01], [1.5, 1.5, 17.05], [3.0, 9.0, 23.41], [-0.0, 6.0, 23.42], [3.95, 11.05, 1.0], [2.03, 6.96, 1.01], [0.94, 9.95, 0.99], [5.03, 8.04, 1.0], [-0.02, 6.0, 2.23], [2.98, 9.0, 2.19], [0.93, 8.04, 3.39], [5.01, 9.96, 3.4], [3.93, 6.96, 3.36], [2.02, 11.03, 3.38], [2.97, 8.99, 4.58], [-0.05, 6.0, 4.63], [3.9, 11.04, 5.78], [1.99, 6.96, 5.8], [0.91, 9.94, 5.75], [5.01, 8.05, 5.77], [-0.07, 6.01, 7.05], [2.96, 8.99, 6.99], [0.92, 8.05, 8.15], [4.98, 9.97, 8.11], [3.82, 6.94, 8.06], [2.0, 11.03, 8.06], [2.94, 9.05, 9.51], [-0.04, 6.0, 9.58], [4.53, 10.43, 10.76], [1.56, 7.42, 10.78], [1.3, 10.22, 10.76], [4.41, 7.56, 10.75], [3.02, 6.01, 12.84], [1.52, 10.43, 12.83], [3.0, 9.01, 12.87], [1.5, 7.48, 12.76], [-0.01, 9.0, 12.87], [4.51, 7.49, 12.73], [-0.04, 6.02, 12.85], [4.48, 10.51, 12.72], [1.49, 10.48, 14.92], [-0.0, 9.0, 14.92], [1.5, 7.49, 14.88], [-0.0, 6.0, 14.9], [4.51, 7.49, 14.88], [3.0, 6.0, 14.9], [4.51, 10.49, 14.86], [3.0, 8.99, 14.91], [0.0, 9.0, 17.01], [4.5, 7.5, 17.04], [-0.0, 6.0, 17.01], [4.5, 10.5, 17.04], [3.0, 6.0, 17.01], [1.5, 10.5, 17.05], [3.0, 9.0, 17.01], [1.5, 7.5, 17.04], [0.9, -0.03, 10.88]]}, "run_times": ["search for forms and paths on the learned potential PET-MAD (137 atoms): 1,029 s on 16 vCPUs (AMD EPYC).", "force constants on the learned potential PET-MAD, from which DFT's optimiser starts, 5 runs (137 atoms): 36 to 93 s each on 8 vCPUs (AMD EPYC, Intel Xeon).", "r²SCAN relaxations of forms, paths and saddles in the DFT code, 5 runs (137 atoms): 15 to 65 s each on one H100.", "search for forms and paths on the learned potential PET-MAD, 9 runs (97 to 137 atoms): 2 to 689 s each on 8 vCPUs (AMD EPYC, Intel Xeon).", "r²SCAN single point, with a search for lower electronic states, in the DFT code, 3 runs (137 atoms): 38 to 44 s each on one H100.", "PBEsol stresses of the perfect crystal, for its lattice, in the DFT code (6 atoms): 51 s on 16 vCPUs (AMD EPYC).", "PBEsol single point, with a search for lower electronic states, in the DFT code, 2 runs (137 atoms): 22 to 28 s each on one H100.", "RPBE stresses of the perfect crystal, for its lattice, in the DFT code (6 atoms): 49 s on 16 vCPUs (AMD EPYC).", "RPBE single point, with a search for lower electronic states, in the DFT code, 2 runs (137 atoms): 21 s each on one H100.", "r²SCAN single point, with a search for lower electronic states, in the DFT code (136 atoms): 39 s on one H200.", "PBEsol single point, with a search for lower electronic states, in the DFT code (136 atoms): 20 s on one H200.", "RPBE single point, with a search for lower electronic states, in the DFT code (136 atoms): 23 s on one H200.", "r²SCAN relaxations of forms, paths and saddles in the DFT code, 3 runs (97 atoms): 424 to 1,161 s each on 8 vCPUs (AMD EPYC, Intel Xeon).", "r²SCAN single point, with a search for lower electronic states, in the DFT code, 3 runs (96 to 97 atoms): 465 to 749 s each on 8 vCPUs (AMD EPYC, AMD EPYC 9755, Intel Xeon).", "PBEsol single point, with a search for lower electronic states, in the DFT code, 3 runs (96 to 97 atoms): 169 to 261 s each on 8 vCPUs (AMD EPYC).", "RPBE single point, with a search for lower electronic states, in the DFT code, 3 runs (96 to 97 atoms): 230 to 461 s each on 8 vCPUs (AMD EPYC, Intel Xeon)."]}